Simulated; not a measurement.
{"series": "Rh clusters on bare GaN(10-10)", "what_changes": "the number of atoms", "about": "These values are gathered from the members' own records, and the series may have further members that aren't given here. A pair of members is compared in the methods that have both. The methods disagree on it if two put it in opposite orders, each by more than any stated margin, and it's otherwise too close to tell if one is within that margin. Signs are counted likewise. A percentage is null where the mean size is within the margin. Agreement between methods doesn't show that they're right.", "quantities": [{"quantity": "binding of the last atom, against a lone adatom, in eV", "methods_and_checks": ["Slab DFT in our DFT code, on the lowest flat and heaped clusters that a search with learned potentials and DFT found. Each semilocal method relaxed those, and any hybrid's or VASP's values are single points. A positive binding is a gain. One that breaks or much stretches a bond of the slab counts as reacted, and is used only where no other was found, or where most clusters react. A cluster is heaped if an atom sits on top of others, or stands over 1.2 Å above one and clearly further from the slab, so an upright one counts. Any other is called flat, and can be tilted, puckered or even three-dimensional. Either may be a saddle. This method missed our own marks against measurements. In r²SCAN+rVV10, dimers' binding on metals had a median error of 47% (0.09 eV; always guessing the measured median gives 34%), too strong in 6 of 14, with the right sign in 10 of 11 changes over 0.1 eV. Lone atoms' binding, nearly all on metals, had a median error of 26% (0.53 eV; always guessing the measured median gives 15%), too strong in 21 of 26, with the right sign in 48 of 62 changes over 0.1 eV. Whether the flat cluster of six is the lower gave the observed wetting in 50 of 59 pairs, and wrongly said 'wets' in 9 and 'does not wet' in 0, while guessing that metals alone are wetted gets 50. No nitride, silica or passivated face was among these. The search can miss a form's lowest cluster, and the slab, its mesh or a sheet's cell can be too small. A search of twice the effort from another seed, on 25 random pairs whose surface mostly stays intact, ended over 0.1 eV lower for 8 of 129 structures and as much higher for 1 (by at most 1.2 eV, or 11% of that one's binding against free atoms). It found 6 forms that the first hadn't, and missed 3. With a denser mesh (and a metal one layer thicker) or a wider sheet, the binding per atom of 12 clusters of four against free atoms moved by at most 0.09 eV (2%). Heaped less flat moved by at most 0.11 eV (10% of its mean size), but for one case whose new search missed the lowest heap, by 2.0 eV."], "members": [{"member": "2 atoms", "r²SCAN+rVV10": 1.38, "PBEsol": 1.53, "rev-vdW-DF2": 1.62, "HSE06+D3(BJ)": 1.15}, {"member": "3 atoms", "r²SCAN+rVV10": 0.96, "PBEsol": 1.21, "rev-vdW-DF2": 1.16}, {"member": "4 atoms", "note": "Its own record lists doubts.", "r²SCAN+rVV10": 1.16, "PBEsol": 1.32, "rev-vdW-DF2": 1.19}, {"member": "5 atoms", "note": "Its own record lists doubts.", "r²SCAN+rVV10": 1.84, "PBEsol": 1.69, "rev-vdW-DF2": 1.68}, {"member": "6 atoms", "note": "Its flat form's atoms differ in height by 0.9 Å, so that form isn't a level layer. Its own record lists doubts.", "r²SCAN+rVV10": 1.48, "PBEsol": 1.84, "rev-vdW-DF2": 1.64}], "agreement": {"margin": 0.05, "all methods": {"on_each_member's_sign": {"agree": 5, "disagree": 0}, "on_each_pair's_order": {"agree": 7, "disagree": 1, "too_close_to_tell": 2}}, "PBEsol against r²SCAN+rVV10": {"on_each_member's_sign": {"agree": 5, "disagree": 0}, "on_each_pair's_order": {"agree": 9, "disagree": 1}, "mean_difference": 0.154, "mean_absolute_difference_as_percent_of_the_mean_size": 15.7, "mean_absolute_difference_in_changes_between_members_as_percent_of_their_mean_size": 53.8}, "rev-vdW-DF2 against r²SCAN+rVV10": {"on_each_member's_sign": {"agree": 5, "disagree": 0}, "on_each_pair's_order": {"agree": 7, "disagree": 0, "too_close_to_tell": 3}, "mean_difference": 0.094, "mean_absolute_difference_as_percent_of_the_mean_size": 11.6, "mean_absolute_difference_in_changes_between_members_as_percent_of_their_mean_size": 46.6}}}, {"quantity": "energy per atom over the bulk metal, in eV", "methods_and_checks": ["Slab DFT in our DFT code, on the lowest flat and heaped clusters that a search with learned potentials and DFT found. Each semilocal method relaxed those, and any hybrid's or VASP's values are single points. A positive binding is a gain. One that breaks or much stretches a bond of the slab counts as reacted, and is used only where no other was found, or where most clusters react. A cluster is heaped if an atom sits on top of others, or stands over 1.2 Å above one and clearly further from the slab, so an upright one counts. Any other is called flat, and can be tilted, puckered or even three-dimensional. Either may be a saddle. This method missed our own marks against measurements. In r²SCAN+rVV10, dimers' binding on metals had a median error of 47% (0.09 eV; always guessing the measured median gives 34%), too strong in 6 of 14, with the right sign in 10 of 11 changes over 0.1 eV. Lone atoms' binding, nearly all on metals, had a median error of 26% (0.53 eV; always guessing the measured median gives 15%), too strong in 21 of 26, with the right sign in 48 of 62 changes over 0.1 eV. Whether the flat cluster of six is the lower gave the observed wetting in 50 of 59 pairs, and wrongly said 'wets' in 9 and 'does not wet' in 0, while guessing that metals alone are wetted gets 50. No nitride, silica or passivated face was among these. The search can miss a form's lowest cluster, and the slab, its mesh or a sheet's cell can be too small. A search of twice the effort from another seed, on 25 random pairs whose surface mostly stays intact, ended over 0.1 eV lower for 8 of 129 structures and as much higher for 1 (by at most 1.2 eV, or 11% of that one's binding against free atoms). It found 6 forms that the first hadn't, and missed 3. With a denser mesh (and a metal one layer thicker) or a wider sheet, the binding per atom of 12 clusters of four against free atoms moved by at most 0.09 eV (2%). Heaped less flat moved by at most 0.11 eV (10% of its mean size), but for one case whose new search missed the lowest heap, by 2.0 eV."], "members": [{"member": "2 atoms", "r²SCAN+rVV10": 1.95, "PBEsol": 2.15, "rev-vdW-DF2": 1.88}, {"member": "3 atoms", "r²SCAN+rVV10": 1.86, "PBEsol": 2.01, "rev-vdW-DF2": 1.76}, {"member": "4 atoms", "note": "Its own record lists doubts.", "r²SCAN+rVV10": 1.77, "PBEsol": 1.9, "rev-vdW-DF2": 1.69}, {"member": "5 atoms", "note": "Its own record lists doubts.", "r²SCAN+rVV10": 1.57, "PBEsol": 1.77, "rev-vdW-DF2": 1.56}, {"member": "6 atoms", "note": "Its flat form's atoms differ in height by 0.9 Å, so that form isn't a level layer. Its own record lists doubts.", "r²SCAN+rVV10": 1.5, "PBEsol": 1.65, "rev-vdW-DF2": 1.47}], "agreement": {"margin": 0.04, "all methods": {"on_each_member's_sign": {"agree": 5, "disagree": 0}, "on_each_pair's_order": {"agree": 10, "disagree": 0}}, "PBEsol against r²SCAN+rVV10": {"on_each_member's_sign": {"agree": 5, "disagree": 0}, "on_each_pair's_order": {"agree": 10, "disagree": 0}, "mean_difference": 0.166, "mean_absolute_difference_as_percent_of_the_mean_size": 9.6, "mean_absolute_difference_in_changes_between_members_as_percent_of_their_mean_size": 16.0}, "rev-vdW-DF2 against r²SCAN+rVV10": {"on_each_member's_sign": {"agree": 5, "disagree": 0}, "on_each_pair's_order": {"agree": 10, "disagree": 0}, "mean_difference": -0.058, "mean_absolute_difference_as_percent_of_the_mean_size": 3.4, "mean_absolute_difference_in_changes_between_members_as_percent_of_their_mean_size": 19.3}}}, {"quantity": "heaped less flat, for the whole cluster (positive if flat is lower), in eV", "methods_and_checks": ["Slab DFT in our DFT code, on the lowest flat and heaped clusters that a search with learned potentials and DFT found. Each semilocal method relaxed those, and any hybrid's or VASP's values are single points. A positive binding is a gain. One that breaks or much stretches a bond of the slab counts as reacted, and is used only where no other was found, or where most clusters react. A cluster is heaped if an atom sits on top of others, or stands over 1.2 Å above one and clearly further from the slab, so an upright one counts. Any other is called flat, and can be tilted, puckered or even three-dimensional. Either may be a saddle. This method missed our own marks against measurements. In r²SCAN+rVV10, dimers' binding on metals had a median error of 47% (0.09 eV; always guessing the measured median gives 34%), too strong in 6 of 14, with the right sign in 10 of 11 changes over 0.1 eV. Lone atoms' binding, nearly all on metals, had a median error of 26% (0.53 eV; always guessing the measured median gives 15%), too strong in 21 of 26, with the right sign in 48 of 62 changes over 0.1 eV. Whether the flat cluster of six is the lower gave the observed wetting in 50 of 59 pairs, and wrongly said 'wets' in 9 and 'does not wet' in 0, while guessing that metals alone are wetted gets 50. No nitride, silica or passivated face was among these. The search can miss a form's lowest cluster, and the slab, its mesh or a sheet's cell can be too small. A search of twice the effort from another seed, on 25 random pairs whose surface mostly stays intact, ended over 0.1 eV lower for 8 of 129 structures and as much higher for 1 (by at most 1.2 eV, or 11% of that one's binding against free atoms). It found 6 forms that the first hadn't, and missed 3. With a denser mesh (and a metal one layer thicker) or a wider sheet, the binding per atom of 12 clusters of four against free atoms moved by at most 0.09 eV (2%). Heaped less flat moved by at most 0.11 eV (10% of its mean size), but for one case whose new search missed the lowest heap, by 2.0 eV."], "members": [{"member": "3 atoms", "r²SCAN+rVV10": 1.28, "PBEsol": 1.66, "rev-vdW-DF2": 1.81}, {"member": "4 atoms", "note": "Its own record lists doubts.", "r²SCAN+rVV10": 0.2, "PBEsol": 0.51, "rev-vdW-DF2": 0.66, "HSE06+D3(BJ)": 0.13}, {"member": "5 atoms", "note": "Its own record lists doubts.", "r²SCAN+rVV10": 0.21, "PBEsol": 0.04, "rev-vdW-DF2": 0.36}, {"member": "6 atoms", "note": "Its flat form's atoms differ in height by 0.9 Å, so that form isn't a level layer. Its own record lists doubts.", "r²SCAN+rVV10": 0.3, "PBEsol": 0.26, "rev-vdW-DF2": 0.35, "HSE06+D3(BJ)": 0.24}], "agreement": {"margin": 0.05, "all methods": {"on_each_member's_sign": {"agree": 3, "disagree": 0, "too_close_to_tell": 1}, "on_each_pair's_order": {"agree": 3, "disagree": 1, "too_close_to_tell": 2}}, "PBEsol against r²SCAN+rVV10": {"on_each_member's_sign": {"agree": 3, "disagree": 0, "too_close_to_tell": 1}, "on_each_pair's_order": {"agree": 4, "disagree": 1, "too_close_to_tell": 1}, "mean_difference": 0.12, "mean_absolute_difference_as_percent_of_the_mean_size": 45.2, "mean_absolute_difference_in_changes_between_members_as_percent_of_their_mean_size": 60.1}, "rev-vdW-DF2 against r²SCAN+rVV10": {"on_each_member's_sign": {"agree": 4, "disagree": 0}, "on_each_pair's_order": {"agree": 3, "disagree": 1, "too_close_to_tell": 2}, "mean_difference": 0.297, "mean_absolute_difference_as_percent_of_the_mean_size": 59.8, "mean_absolute_difference_in_changes_between_members_as_percent_of_their_mean_size": 52.6}, "HSE06+D3(BJ) against r²SCAN+rVV10": {"on_each_member's_sign": {"agree": 2, "disagree": 0}, "on_each_pair's_order": {"agree": 1, "disagree": 0}, "mean_difference": -0.065, "mean_absolute_difference_as_percent_of_the_mean_size": 26.0, "mean_absolute_difference_in_changes_between_members_as_percent_of_their_mean_size": 10.0}}}]}